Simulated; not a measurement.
{"series": "Thermal ALD from TiCpCl3 and SiH4 and then H2", "what_changes": "the film or its face", "about": "These values are gathered from the members' own records, and the series may have further members that aren't given here. A pair of members is compared in the methods that have both. The methods disagree on it if two put it in opposite orders, each by more than any stated margin, and it's otherwise too close to tell if one is within that margin. Signs are counted likewise. A percentage is null where the mean size is within the margin. Agreement between methods doesn't show that they're right.", "quantities": [{"quantity": "the lowest temperature at which one dose of the precursor by itself leaves a C atom a nm² in broken ligands, in K", "methods_and_checks": ["Our own mean-field simulations of thermal ALD on one face of the film, every 25 °C from 50 to 650 °C, with rate constants from plane-wave DFT: rev-vdW-DF2's structures and vibrations, and each functional's single points. Doses are 10 Pa of the precursor for 2 s and 100 Pa of each co-reactant for 10 s. optB88-vdW is close kin to rev-vdW-DF2, and RPBE has no dispersion, which can give a molecule a false barrier to landing. The model has only the film's own surface and buries free carbon only where a quantity says so, so it can miss the decomposition that ends a real window. It assumes that by-products never return, so that an uphill cycle can run, that a dose of Si or B limits itself, and that just one layer of a compound film can react in a cycle, and mixes freely. It also assumes that H and a co-reactant's own species don't crowd the precursor's, though in DFT's layers they do. Many windows rest on that, so a note gives rev-vdW-DF2's value with shared crowding where it differs. Each cycle has its own list of steps, whose choice can change a carbon-bearing precursor's growth hundreds of times, and decide whether there is any. A full layer can jam, since a step's products need their whole size in it, which can give a false lack of growth. Growth can be very sensitive to those sizes: making one residue 7% smaller cut one cycle's a hundredfold, and giving fragments that differ only in H their own sizes, in place of one, moved some onsets by over 200 K, in several functionals alike. Growth counts as the film's where it's near its composition, the precursor doesn't go on depositing with its residues, and no one foreign solid stays favoured, with over one atom a nm² of its foreign elements on the face, through all the doses (in unlimited growth, the precursor's) of the last cycle, or of most of the last ones where they swing. One usually is after some dose, so a real film may be impure. Growth doesn't count as self-limited where a longer dose of the precursor, or of a co-reactant with Al or Zn, was found to raise the deposit steeply, to several layers. All four functionals put every checked deposition from a halide, a carbonyl or RuO4 too far uphill, by about half of its enthalpy's mean size, so a lack of growth, or etching, may be false even where they agree. This model missed our pass mark against published processes (70% of each outcome right, and temperatures within 50 K, better than guessing their median and 75% in order). So did an earlier version, whose cases guided its changes. It ran at its own doses, on flat faces, and is fitted to no case, but wasn't built blind to any. Growth counted, self-limited or not, at any temperature that the paper tried, unless one foreign solid stayed favoured. The figures are rev-vdW-DF2's. Its new cases are too few for a pass. Of 6 processes that grew the metal, it grew it in 3, but all of those are just old cases with one more dose. In 6 that grew an oxide or a nitride, it grew no metal, but nothing else either. For 7 precursors, its temperatures of decomposition were a mean 219 K from the published ones (42% of the absolute temperature; +162 K with its sign), or 120 K (23%; +40 K) if their carbon can become graphite, against 85 K for guessing their median. Many of the published ones are only upper bounds, and one is disputed. On the old cases, which are no test of the changes, it grew the metal in 19 of the 24 that did (RPBE in 4, and rev-vdW-DF2 in 2 if every adsorbate crowds every other), and wrongly in 3 of the 11 that didn't. It was off by 78 K (16%; +58 K) in 18 lowest reported temperatures of growth, against 47 K for guessing, and by 267 K (50%; +255 K) in 8 of decomposition, or 126 K (24%; +37 K) with graphite, against 86 K. Temperatures outside 50 to 650 °C count as those ends, and without graphite 9 of the 15 precursors didn't decompose below 650 °C. Most of the processes that grew the metal burn the ligands of Ru, Rh or Ir, and none confirms the model's growth from a chloride, or of a silicide or an aluminide. The model also missed our pass mark on published processes for Co, Cu, Ni, Pt, W and four nitrides, with no silicide or aluminide among them. They were listed beforehand, but the model was then changed after runs on closely related cycles, and a few weren't calculated. In rev-vdW-DF2 it grew the metal in 13 of 15 that did (7 if every adsorbate crowds every other, and 4 in RPBE), though two of those were only a Cu precursor's own decomposition. The count stayed at 13 until more of nitrogen's steps were added, which made it 14, but that came after these results had been seen, so the gain is no test. It grew the metal in just 2 of 12 more that had been set aside as poorer tests. It grew a conducting nitride in 2 of 10 that did, and only from 450 °C. Of 28 that gave an oxide, another nitride or nothing, it wrongly grew the conductor in 11 (4 with that crowding), and nothing in 14. With O₂ or O₃ as the only co-reactant, all 12 processes of Co, Cu, Ni and W really gave oxides, but it gave the metal in 7. It was off by a mean 122 K (23% of the absolute temperature; +89 K with its sign) in 11 lowest reported temperatures of growth, most of all on the nitrides, against 79 K for guessing their median. In 11 temperatures of decomposition, many only bounds and none on Cu or Ni, it was off by 264 K (51%; +264 K), or 135 K (26%; +84 K) with graphite, against 66 K. Those figures count as 650 °C the 2 that didn't grow below that, and the 7 that didn't decompose (1 with graphite)."], "members": [{"member": "C49-TiSi₂(021)", "note": "None up to 923 K in RPBE. With shared crowding, 798 K. The precursor's carbon has no sink in the model's main runs, so any that stays shuts the face, and limits the growth by assumption. A lack of deposition by the precursor alone, or a window's upper end, is therefore no sign that it's stable. In the other limit, if its carbon can also become graphite with no barrier, which may be too easy, the precursor alone first goes on depositing at 475 °C in rev-vdW-DF2. Only bare C atoms and chains become graphite, so any other fragments can jam the face, and delay that by over 100 K.", "rev-vdW-DF2": 598.0, "r²SCAN+rVV10": 598.0, "optB88-vdW": 573.0}, {"member": "C54-TiSi₂(111)", "note": "None up to 923 K in RPBE. The precursor's carbon has no sink in the model's main runs, so any that stays shuts the face, and limits the growth by assumption. A lack of deposition by the precursor alone, or a window's upper end, is therefore no sign that it's stable. In the other limit, if its carbon can also become graphite with no barrier, which may be too easy, the precursor alone first goes on depositing at 475 °C in rev-vdW-DF2. Only bare C atoms and chains become graphite, so any other fragments can jam the face, and delay that by over 100 K. Near or below the simulated amounts of C*, DFT's layers rebuild the face or react, so their saturation is unsure, and a real face may go on reacting.", "rev-vdW-DF2": 623.0, "r²SCAN+rVV10": 648.0}, {"member": "C54-TiSi₂(131)", "note": "With shared crowding, 573 K. The precursor's carbon has no sink in the model's main runs, so any that stays shuts the face, and limits the growth by assumption. A lack of deposition by the precursor alone, or a window's upper end, is therefore no sign that it's stable. In the other limit, if its carbon can also become graphite with no barrier, which may be too easy, the precursor alone first goes on depositing at 425 °C in rev-vdW-DF2. Only bare C atoms and chains become graphite, so any other fragments can jam the face, and delay that by over 100 K.", "rev-vdW-DF2": 423.0, "optB88-vdW": 423.0, "RPBE": 573.0}, {"member": "TiSi(210)", "note": "With shared crowding, 448 K. The precursor's carbon has no sink in the model's main runs, so any that stays shuts the face, and limits the growth by assumption. A lack of deposition by the precursor alone, or a window's upper end, is therefore no sign that it's stable. In the other limit, if its carbon can also become graphite with no barrier, which may be too easy, the precursor alone first goes on depositing at 350 °C in rev-vdW-DF2. Only bare C atoms and chains become graphite, so any other fragments can jam the face, and delay that by over 100 K.", "r²SCAN+rVV10": 448.0, "RPBE": 748.0}, {"member": "Ti₅Si₃(0001)", "note": "Perhaps lower in rev-vdW-DF2, r²SCAN+rVV10, optB88-vdW and RPBE. The precursor's carbon has no sink in the model's main runs, so any that stays shuts the face, and limits the growth by assumption. A lack of deposition by the precursor alone, or a window's upper end, is therefore no sign that it's stable. In the other limit, if its carbon can also become graphite with no barrier, which may be too easy, the precursor alone still stops up to 650 °C in rev-vdW-DF2. Other residues, or fragments that don't reach bare C, can still shut the face, so that is no sign of stability either.", "rev-vdW-DF2": 323.0, "r²SCAN+rVV10": 323.0, "optB88-vdW": 323.0, "RPBE": 323.0}]}, {"quantity": "the lowest temperature at which the precursor by itself goes on depositing if its carbon can also become graphite with no barrier, in K", "methods_and_checks": ["Our own mean-field simulations of thermal ALD on one face of the film, every 25 °C from 50 to 650 °C, with rate constants from plane-wave DFT: rev-vdW-DF2's structures and vibrations, and each functional's single points. Doses are 10 Pa of the precursor for 2 s and 100 Pa of each co-reactant for 10 s. optB88-vdW is close kin to rev-vdW-DF2, and RPBE has no dispersion, which can give a molecule a false barrier to landing. The model has only the film's own surface and buries free carbon only where a quantity says so, so it can miss the decomposition that ends a real window. It assumes that by-products never return, so that an uphill cycle can run, that a dose of Si or B limits itself, and that just one layer of a compound film can react in a cycle, and mixes freely. It also assumes that H and a co-reactant's own species don't crowd the precursor's, though in DFT's layers they do. Many windows rest on that, so a note gives rev-vdW-DF2's value with shared crowding where it differs. Each cycle has its own list of steps, whose choice can change a carbon-bearing precursor's growth hundreds of times, and decide whether there is any. A full layer can jam, since a step's products need their whole size in it, which can give a false lack of growth. Growth can be very sensitive to those sizes: making one residue 7% smaller cut one cycle's a hundredfold, and giving fragments that differ only in H their own sizes, in place of one, moved some onsets by over 200 K, in several functionals alike. Growth counts as the film's where it's near its composition, the precursor doesn't go on depositing with its residues, and no one foreign solid stays favoured, with over one atom a nm² of its foreign elements on the face, through all the doses (in unlimited growth, the precursor's) of the last cycle, or of most of the last ones where they swing. One usually is after some dose, so a real film may be impure. Growth doesn't count as self-limited where a longer dose of the precursor, or of a co-reactant with Al or Zn, was found to raise the deposit steeply, to several layers. All four functionals put every checked deposition from a halide, a carbonyl or RuO4 too far uphill, by about half of its enthalpy's mean size, so a lack of growth, or etching, may be false even where they agree. This model missed our pass mark against published processes (70% of each outcome right, and temperatures within 50 K, better than guessing their median and 75% in order). So did an earlier version, whose cases guided its changes. It ran at its own doses, on flat faces, and is fitted to no case, but wasn't built blind to any. Growth counted, self-limited or not, at any temperature that the paper tried, unless one foreign solid stayed favoured. The figures are rev-vdW-DF2's. Its new cases are too few for a pass. Of 6 processes that grew the metal, it grew it in 3, but all of those are just old cases with one more dose. In 6 that grew an oxide or a nitride, it grew no metal, but nothing else either. For 7 precursors, its temperatures of decomposition were a mean 219 K from the published ones (42% of the absolute temperature; +162 K with its sign), or 120 K (23%; +40 K) if their carbon can become graphite, against 85 K for guessing their median. Many of the published ones are only upper bounds, and one is disputed. On the old cases, which are no test of the changes, it grew the metal in 19 of the 24 that did (RPBE in 4, and rev-vdW-DF2 in 2 if every adsorbate crowds every other), and wrongly in 3 of the 11 that didn't. It was off by 78 K (16%; +58 K) in 18 lowest reported temperatures of growth, against 47 K for guessing, and by 267 K (50%; +255 K) in 8 of decomposition, or 126 K (24%; +37 K) with graphite, against 86 K. Temperatures outside 50 to 650 °C count as those ends, and without graphite 9 of the 15 precursors didn't decompose below 650 °C. Most of the processes that grew the metal burn the ligands of Ru, Rh or Ir, and none confirms the model's growth from a chloride, or of a silicide or an aluminide. The model also missed our pass mark on published processes for Co, Cu, Ni, Pt, W and four nitrides, with no silicide or aluminide among them. They were listed beforehand, but the model was then changed after runs on closely related cycles, and a few weren't calculated. In rev-vdW-DF2 it grew the metal in 13 of 15 that did (7 if every adsorbate crowds every other, and 4 in RPBE), though two of those were only a Cu precursor's own decomposition. The count stayed at 13 until more of nitrogen's steps were added, which made it 14, but that came after these results had been seen, so the gain is no test. It grew the metal in just 2 of 12 more that had been set aside as poorer tests. It grew a conducting nitride in 2 of 10 that did, and only from 450 °C. Of 28 that gave an oxide, another nitride or nothing, it wrongly grew the conductor in 11 (4 with that crowding), and nothing in 14. With O₂ or O₃ as the only co-reactant, all 12 processes of Co, Cu, Ni and W really gave oxides, but it gave the metal in 7. It was off by a mean 122 K (23% of the absolute temperature; +89 K with its sign) in 11 lowest reported temperatures of growth, most of all on the nitrides, against 79 K for guessing their median. In 11 temperatures of decomposition, many only bounds and none on Cu or Ni, it was off by 264 K (51%; +264 K), or 135 K (26%; +84 K) with graphite, against 66 K. Those figures count as 650 °C the 2 that didn't grow below that, and the 7 that didn't decompose (1 with graphite)."], "members": [{"member": "C49-TiSi₂(021)", "note": "No temperature can be given in RPBE. The precursor's carbon has no sink in the model's main runs, so any that stays shuts the face, and limits the growth by assumption. A lack of deposition by the precursor alone, or a window's upper end, is therefore no sign that it's stable. In the other limit, if its carbon can also become graphite with no barrier, which may be too easy, the precursor alone first goes on depositing at 475 °C in rev-vdW-DF2. Only bare C atoms and chains become graphite, so any other fragments can jam the face, and delay that by over 100 K.", "rev-vdW-DF2": 748.0, "r²SCAN+rVV10": 623.0, "optB88-vdW": 573.0}, {"member": "C54-TiSi₂(111)", "note": "No temperature can be given in RPBE. With shared crowding, 923 K. The precursor's carbon has no sink in the model's main runs, so any that stays shuts the face, and limits the growth by assumption. A lack of deposition by the precursor alone, or a window's upper end, is therefore no sign that it's stable. In the other limit, if its carbon can also become graphite with no barrier, which may be too easy, the precursor alone first goes on depositing at 475 °C in rev-vdW-DF2. Only bare C atoms and chains become graphite, so any other fragments can jam the face, and delay that by over 100 K. Near or below the simulated amounts of C*, DFT's layers rebuild the face or react, so their saturation is unsure, and a real face may go on reacting.", "rev-vdW-DF2": 748.0, "r²SCAN+rVV10": 773.0, "optB88-vdW": 723.0}, {"member": "C54-TiSi₂(131)", "note": "The precursor's carbon has no sink in the model's main runs, so any that stays shuts the face, and limits the growth by assumption. A lack of deposition by the precursor alone, or a window's upper end, is therefore no sign that it's stable. In the other limit, if its carbon can also become graphite with no barrier, which may be too easy, the precursor alone first goes on depositing at 425 °C in rev-vdW-DF2. Only bare C atoms and chains become graphite, so any other fragments can jam the face, and delay that by over 100 K.", "rev-vdW-DF2": 698.0, "r²SCAN+rVV10": 748.0, "optB88-vdW": 698.0, "RPBE": 748.0}, {"member": "TiSi(210)", "note": "The precursor's carbon has no sink in the model's main runs, so any that stays shuts the face, and limits the growth by assumption. A lack of deposition by the precursor alone, or a window's upper end, is therefore no sign that it's stable. In the other limit, if its carbon can also become graphite with no barrier, which may be too easy, the precursor alone first goes on depositing at 350 °C in rev-vdW-DF2. Only bare C atoms and chains become graphite, so any other fragments can jam the face, and delay that by over 100 K.", "rev-vdW-DF2": 623.0, "r²SCAN+rVV10": 648.0, "optB88-vdW": 623.0, "RPBE": 773.0}, {"member": "Ti₅Si₃(0001)", "note": "No temperature can be given in rev-vdW-DF2, r²SCAN+rVV10, optB88-vdW and RPBE. The precursor's carbon has no sink in the model's main runs, so any that stays shuts the face, and limits the growth by assumption. A lack of deposition by the precursor alone, or a window's upper end, is therefore no sign that it's stable. In the other limit, if its carbon can also become graphite with no barrier, which may be too easy, the precursor alone still stops up to 650 °C in rev-vdW-DF2. Other residues, or fragments that don't reach bare C, can still shut the face, so that is no sign of stability either."}], "agreement": {"margin": 25.0, "all methods but RPBE": {"on_each_member's_sign": {"agree": 4, "disagree": 0}, "on_each_pair's_order": {"agree": 2, "disagree": 2, "too_close_to_tell": 2}}, "all methods": {"on_each_member's_sign": {"agree": 4, "disagree": 0}, "on_each_pair's_order": {"agree": 1, "disagree": 2, "too_close_to_tell": 3}}, "r²SCAN+rVV10 against rev-vdW-DF2": {"on_each_member's_sign": {"agree": 4, "disagree": 0}, "on_each_pair's_order": {"agree": 2, "disagree": 1, "too_close_to_tell": 3}, "mean_difference": -6.25, "mean_absolute_difference_as_percent_of_the_mean_size": 8.0, "mean_absolute_difference_in_changes_between_members_as_percent_of_their_mean_size": 123.5}, "optB88-vdW against rev-vdW-DF2": {"on_each_member's_sign": {"agree": 4, "disagree": 0}, "on_each_pair's_order": {"agree": 2, "disagree": 2, "too_close_to_tell": 2}, "mean_difference": -50.0, "mean_absolute_difference_as_percent_of_the_mean_size": 7.1, "mean_absolute_difference_in_changes_between_members_as_percent_of_their_mean_size": 129.4}, "RPBE against rev-vdW-DF2": {"on_each_member's_sign": {"agree": 2, "disagree": 0}, "on_each_pair's_order": {"agree": 0, "disagree": 0, "too_close_to_tell": 1}, "mean_difference": 100.0, "mean_absolute_difference_as_percent_of_the_mean_size": 15.1, "mean_absolute_difference_in_changes_between_members_as_percent_of_their_mean_size": 133.3}}}, {"quantity": "the width of the film's window of self-limited growth up to 400 °C, in K (25 for each temperature in it)", "methods_and_checks": ["Our own mean-field simulations of thermal ALD on one face of the film, every 25 °C from 50 to 650 °C, with rate constants from plane-wave DFT: rev-vdW-DF2's structures and vibrations, and each functional's single points. Doses are 10 Pa of the precursor for 2 s and 100 Pa of each co-reactant for 10 s. optB88-vdW is close kin to rev-vdW-DF2, and RPBE has no dispersion, which can give a molecule a false barrier to landing. The model has only the film's own surface and buries free carbon only where a quantity says so, so it can miss the decomposition that ends a real window. It assumes that by-products never return, so that an uphill cycle can run, that a dose of Si or B limits itself, and that just one layer of a compound film can react in a cycle, and mixes freely. It also assumes that H and a co-reactant's own species don't crowd the precursor's, though in DFT's layers they do. Many windows rest on that, so a note gives rev-vdW-DF2's value with shared crowding where it differs. Each cycle has its own list of steps, whose choice can change a carbon-bearing precursor's growth hundreds of times, and decide whether there is any. A full layer can jam, since a step's products need their whole size in it, which can give a false lack of growth. Growth can be very sensitive to those sizes: making one residue 7% smaller cut one cycle's a hundredfold, and giving fragments that differ only in H their own sizes, in place of one, moved some onsets by over 200 K, in several functionals alike. Growth counts as the film's where it's near its composition, the precursor doesn't go on depositing with its residues, and no one foreign solid stays favoured, with over one atom a nm² of its foreign elements on the face, through all the doses (in unlimited growth, the precursor's) of the last cycle, or of most of the last ones where they swing. One usually is after some dose, so a real film may be impure. Growth doesn't count as self-limited where a longer dose of the precursor, or of a co-reactant with Al or Zn, was found to raise the deposit steeply, to several layers. All four functionals put every checked deposition from a halide, a carbonyl or RuO4 too far uphill, by about half of its enthalpy's mean size, so a lack of growth, or etching, may be false even where they agree. This model missed our pass mark against published processes (70% of each outcome right, and temperatures within 50 K, better than guessing their median and 75% in order). So did an earlier version, whose cases guided its changes. It ran at its own doses, on flat faces, and is fitted to no case, but wasn't built blind to any. Growth counted, self-limited or not, at any temperature that the paper tried, unless one foreign solid stayed favoured. The figures are rev-vdW-DF2's. Its new cases are too few for a pass. Of 6 processes that grew the metal, it grew it in 3, but all of those are just old cases with one more dose. In 6 that grew an oxide or a nitride, it grew no metal, but nothing else either. For 7 precursors, its temperatures of decomposition were a mean 219 K from the published ones (42% of the absolute temperature; +162 K with its sign), or 120 K (23%; +40 K) if their carbon can become graphite, against 85 K for guessing their median. Many of the published ones are only upper bounds, and one is disputed. On the old cases, which are no test of the changes, it grew the metal in 19 of the 24 that did (RPBE in 4, and rev-vdW-DF2 in 2 if every adsorbate crowds every other), and wrongly in 3 of the 11 that didn't. It was off by 78 K (16%; +58 K) in 18 lowest reported temperatures of growth, against 47 K for guessing, and by 267 K (50%; +255 K) in 8 of decomposition, or 126 K (24%; +37 K) with graphite, against 86 K. Temperatures outside 50 to 650 °C count as those ends, and without graphite 9 of the 15 precursors didn't decompose below 650 °C. Most of the processes that grew the metal burn the ligands of Ru, Rh or Ir, and none confirms the model's growth from a chloride, or of a silicide or an aluminide. The model also missed our pass mark on published processes for Co, Cu, Ni, Pt, W and four nitrides, with no silicide or aluminide among them. They were listed beforehand, but the model was then changed after runs on closely related cycles, and a few weren't calculated. In rev-vdW-DF2 it grew the metal in 13 of 15 that did (7 if every adsorbate crowds every other, and 4 in RPBE), though two of those were only a Cu precursor's own decomposition. The count stayed at 13 until more of nitrogen's steps were added, which made it 14, but that came after these results had been seen, so the gain is no test. It grew the metal in just 2 of 12 more that had been set aside as poorer tests. It grew a conducting nitride in 2 of 10 that did, and only from 450 °C. Of 28 that gave an oxide, another nitride or nothing, it wrongly grew the conductor in 11 (4 with that crowding), and nothing in 14. With O₂ or O₃ as the only co-reactant, all 12 processes of Co, Cu, Ni and W really gave oxides, but it gave the metal in 7. It was off by a mean 122 K (23% of the absolute temperature; +89 K with its sign) in 11 lowest reported temperatures of growth, most of all on the nitrides, against 79 K for guessing their median. In 11 temperatures of decomposition, many only bounds and none on Cu or Ni, it was off by 264 K (51%; +264 K), or 135 K (26%; +84 K) with graphite, against 66 K. Those figures count as 650 °C the 2 that didn't grow below that, and the 7 that didn't decompose (1 with graphite)."], "members": [{"member": "C49-TiSi₂(021)", "note": "The precursor's carbon has no sink in the model's main runs, so any that stays shuts the face, and limits the growth by assumption. A lack of deposition by the precursor alone, or a window's upper end, is therefore no sign that it's stable. In the other limit, if its carbon can also become graphite with no barrier, which may be too easy, the precursor alone first goes on depositing at 475 °C in rev-vdW-DF2. Only bare C atoms and chains become graphite, so any other fragments can jam the face, and delay that by over 100 K. ", "rev-vdW-DF2": 0.0, "r²SCAN+rVV10": 0.0, "optB88-vdW": 0.0, "RPBE": 0.0}, {"member": "C54-TiSi₂(111)", "note": "The precursor's carbon has no sink in the model's main runs, so any that stays shuts the face, and limits the growth by assumption. A lack of deposition by the precursor alone, or a window's upper end, is therefore no sign that it's stable. In the other limit, if its carbon can also become graphite with no barrier, which may be too easy, the precursor alone first goes on depositing at 475 °C in rev-vdW-DF2. Only bare C atoms and chains become graphite, so any other fragments can jam the face, and delay that by over 100 K. Near or below the simulated amounts of C* and Si*, DFT's layers rebuild the face or react, so their saturation is unsure, and a real face may go on reacting.", "rev-vdW-DF2": 0.0, "r²SCAN+rVV10": 0.0, "optB88-vdW": 0.0, "RPBE": 0.0}, {"member": "C54-TiSi₂(131)", "note": "The precursor's carbon has no sink in the model's main runs, so any that stays shuts the face, and limits the growth by assumption. A lack of deposition by the precursor alone, or a window's upper end, is therefore no sign that it's stable. In the other limit, if its carbon can also become graphite with no barrier, which may be too easy, the precursor alone first goes on depositing at 425 °C in rev-vdW-DF2. Only bare C atoms and chains become graphite, so any other fragments can jam the face, and delay that by over 100 K. Near or below the simulated amounts of Si*, DFT's layers rebuild the face or react, so their saturation is unsure, and a real face may go on reacting.", "rev-vdW-DF2": 0.0, "r²SCAN+rVV10": 0.0, "optB88-vdW": 0.0, "RPBE": 0.0}, {"member": "TiSi(210)", "note": "The precursor's carbon has no sink in the model's main runs, so any that stays shuts the face, and limits the growth by assumption. A lack of deposition by the precursor alone, or a window's upper end, is therefore no sign that it's stable. In the other limit, if its carbon can also become graphite with no barrier, which may be too easy, the precursor alone first goes on depositing at 350 °C in rev-vdW-DF2. Only bare C atoms and chains become graphite, so any other fragments can jam the face, and delay that by over 100 K. At 375 to 400 °C in rev-vdW-DF2; 400 °C in r²SCAN+rVV10; 375 to 400 °C in optB88-vdW the cycles don't settle, but swing, and their mean is given. Such swings need the model's uniform layer, and may not be real.", "rev-vdW-DF2": 0.0, "r²SCAN+rVV10": 0.0, "optB88-vdW": 0.0, "RPBE": 0.0}, {"member": "Ti₅Si₃(0001)", "note": "The precursor's carbon has no sink in the model's main runs, so any that stays shuts the face, and limits the growth by assumption. A lack of deposition by the precursor alone, or a window's upper end, is therefore no sign that it's stable. In the other limit, if its carbon can also become graphite with no barrier, which may be too easy, the precursor alone still stops up to 650 °C in rev-vdW-DF2. Other residues, or fragments that don't reach bare C, can still shut the face, so that is no sign of stability either.", "rev-vdW-DF2": 0.0, "r²SCAN+rVV10": 0.0, "optB88-vdW": 0.0, "RPBE": 0.0}], "agreement": {"margin": 25.0, "all methods but RPBE": {"on_each_member's_sign": {"agree": 0, "disagree": 0, "too_close_to_tell": 5}, "on_each_pair's_order": {"agree": 0, "disagree": 0, "too_close_to_tell": 10}}, "all methods": {"on_each_member's_sign": {"agree": 0, "disagree": 0, "too_close_to_tell": 5}, "on_each_pair's_order": {"agree": 0, "disagree": 0, "too_close_to_tell": 10}}, "r²SCAN+rVV10 against rev-vdW-DF2": {"on_each_member's_sign": {"agree": 0, "disagree": 0, "too_close_to_tell": 5}, "on_each_pair's_order": {"agree": 0, "disagree": 0, "too_close_to_tell": 10}, "mean_difference": 0.0, "mean_absolute_difference_as_percent_of_the_mean_size": null, "mean_absolute_difference_in_changes_between_members_as_percent_of_their_mean_size": null}, "optB88-vdW against rev-vdW-DF2": {"on_each_member's_sign": {"agree": 0, "disagree": 0, "too_close_to_tell": 5}, "on_each_pair's_order": {"agree": 0, "disagree": 0, "too_close_to_tell": 10}, "mean_difference": 0.0, "mean_absolute_difference_as_percent_of_the_mean_size": null, "mean_absolute_difference_in_changes_between_members_as_percent_of_their_mean_size": null}, "RPBE against rev-vdW-DF2": {"on_each_member's_sign": {"agree": 0, "disagree": 0, "too_close_to_tell": 5}, "on_each_pair's_order": {"agree": 0, "disagree": 0, "too_close_to_tell": 10}, "mean_difference": 0.0, "mean_absolute_difference_as_percent_of_the_mean_size": null, "mean_absolute_difference_in_changes_between_members_as_percent_of_their_mean_size": null}}}]}